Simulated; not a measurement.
{"material": "I4/mmm Ca₄Bi₂O(001) on P6₃mc ZnO(10-10)", "family": "junctions of semiconductors and insulators", "design": {"substrate": "ZnO", "film": "Ca4Bi2O", "fit": 1}, "method": "One abrupt interface between two stoichiometric slabs in vacuum, at 0 K, with the film strained to the substrate. Indices are on the axes of each space group's standard setting. Each crystal was relaxed beforehand in r²SCAN+rVV10 in VASP. The learned potential PET-MAD ranked its faces and endings, and with D3 chose the arrangement, and but for magnetic metals and some other magnets set the film's thinning and inner displacements and each slab's far face, which DFT holds as they are. r²SCAN+rVV10 in our DFT code (PAW, 480 eV, dipole correction) relaxed up to 6 Å on each side of the interface, and the same atoms of each slab alone, for up to three pairs of endings. The values are those of the pair with the highest work of separation less the cost of its two cuts, which is the potential's less what the bare slabs gain in DFT. Band edges are those of the unstrained bulk crystals in HSE06, plus any spin–orbit shift from r²SCAN in VASP, lined up by the atoms' potentials in each slab's middle, and followed to the interface along any field there.", "check_against_measurements": {"summary": "The valence offsets were compared with published measurements on 103 pairs, whatever face was measured, and the conduction offsets on 40, many of them derived from measured gaps. They were 0.91 and 0.93 eV off (root mean square). Half of the valence offsets were within 0.38 eV, but 19 missed by over 1 eV, and the worst by 3.9 eV. Sorted afterwards, those with a face that is said to be made neutral by a partly filled plane, or with a warning of a field, did no better than predicting no change, and those with a gap of over 6 eV were about 1.2 eV off. The work and the dipole are unchecked. About a fifth of the library was added after this comparison: most of its magnets, ordered alloys and semimetals, every crystal of over 24 atoms, and those with Pr, Nd or a noble gas.", "properties": {"valence offset": {"bar": "missed, with a mean error in a change of 0.92 eV, against a bar of 0.35 and 1.76 for predicting no change", "least_change_taken_as_resolved": "0.95 eV"}, "conduction offset": {"bar": "missed, with a mean error in a change of 0.70 eV, against a bar of 0.35 and 1.42 for predicting no change", "least_change_taken_as_resolved": "0.95 eV"}}}, "known_limit": "Our DFT code often warns that a k-mesh, which is shifted off Γ, lacks the crystal's symmetry. For 107 bulk crystals with that warning, the HSE06 gaps were within 0.1 eV of VASP's. Its effect on the slabs is untested.", "warnings": ["Nothing tests how far the two crystals would react in time, or whether this interface could be grown. Other faces, endings or oxygen contents can give very different values."], "caution": "Some of these results are doubtful; see the notes after them.", "substrate": {"formula": "ZnO", "space_group": "P6_3mc", "lattice_lengths_A": [3.232, 3.232, 5.202], "face": "(10-10)", "cells_in_the_ending": 1, "outer_planes_before_relaxing": "ZnO, ZnO at 0.9 Å, ZnO at 2.8 Å", "on_the_relaxed_bare_face": "each element's outermost atom lies at a depth of 0.0 Å for O and 0.3 Å for Zn", "hse06_gap_eV": 2.52, "r2scan_rvv10_gap_without_spin_orbit_coupling_eV": 1.19, "spin_orbit_coupling_included": true, "bare_ionisation_energy_eV": 7.07, "bare_electron_affinity_eV": 4.55}, "film": {"formula": "Ca4Bi2O", "space_group": "I4/mmm", "lattice_lengths_A": [4.722, 4.722, 16.466], "face": "(001)", "cells_in_the_ending": 1, "outer_planes_before_relaxing": "Ca, Bi at 0.4 Å, Ca₂O at 2.7 Å", "on_the_relaxed_bare_face": "each element's outermost atom lies at a depth of 0.0 Å for Ca, 0.2 Å for Bi and 2.5 Å for O", "note": "The lattice lengths are the unstrained crystal's, and the bare levels the strained film's.", "hse06_gap_eV": 0.92, "r2scan_rvv10_gap_without_spin_orbit_coupling_eV": 1.15, "spin_orbit_coupling_included": true, "bare_ionisation_energy_eV": 3.54, "bare_electron_affinity_eV": 2.61}, "fit": "3 cells of Ca₄Bi₂O(001) on 4 of ZnO(10-10), with [1-10] along [1-210], in 67.3 Å² and 191 atoms; the film is strained by +3.9% and −3.2% in the plane and +0.1% along its normal", "values": {"valence_offset_eV": 3.09, "conduction_offset_eV": 1.5, "work_of_separation_J_per_m2": 1.14, "shortest_distance_across_A": 2.22, "interface_dipole_eV": -0.44, "alignment": "a broken gap (type III), with the lower conduction edge in ZnO and the higher valence edge in Ca₄Bi₂O"}, "standard_errors": {"valence_offset_eV": 0.2, "conduction_offset_eV": 0.2, "interface_dipole_eV": 0.2}, "definitions": {"valence_offset_eV": "The film's valence edge less the substrate's.", "conduction_offset_eV": "The film's conduction edge less the substrate's.", "work_of_separation_J_per_m2": "The energy to part the interface into two relaxed slabs, with the film still strained.", "shortest_distance_across_A": "The shortest distance between an atom of the substrate and one of the film.", "interface_dipole_eV": "How far joining raises the film's levels against the substrate's, from where a common vacuum level puts them.", "standard_errors": "Rough allowances for tied endings, a field in a slab, charge in r²SCAN's bands or a semimetal's gap on the k-mesh. They aren't statistical, and leave out the method's own error."}, "search": ["the learned potential PET-MAD, with D3's dispersion, relaxed 32 placings, and has a work of separation of 1.24 J/m² for this one", "ZnO ends, before relaxing and in one cell of its face, in ZnO, ZnO at 0.9 Å, ZnO at 2.8 Å", "Ca₄Bi₂O ends, before relaxing and in one cell of its face, in Ca, Bi at 0.4 Å, Ca₂O at 2.7 Å"], "other_endings": [], "bonding": "shortest distance across 2.22 Å (Ca–O, the film's atom first); contacts within 1.17 times their covalent radii and 0.7 Å of both atoms' shortest: Ca–O 4.5 per nm² at 2.22–2.37 Å, Bi–Zn 3.0 per nm² at 2.70–2.74 Å, Ca–Zn 1.5 per nm² at 3.02 Å", "structure": {"cell_A": [[-6.464, 0.0, 0.0], [-3.232, -10.404, 0.0], [0.0, 0.0, 57.6]], "symbols": "Zn O Zn O Zn O Zn O Zn O Zn O Zn O Zn O Zn O Zn O Zn O Zn O Zn O Zn O Zn O Zn O Zn O Zn O Zn O Zn O Zn O Zn O Zn O Zn O Zn O Zn O Zn O Zn O Zn O Zn O Zn O Zn O Zn O Zn O Zn O Zn O Zn O Zn O Zn O Zn O Zn O Zn O Zn O Zn O Zn O Zn O Zn O Zn O Zn O Zn O Zn O Zn O Zn O Zn O Zn O Zn O Zn O Zn O Zn O Zn O Zn O Zn O Zn O Zn O Ca Bi Ca Ca O Bi Ca Ca Bi Ca Ca O Bi Ca Ca Bi Ca Ca O Bi Ca Ca Bi Ca Ca O Bi Ca Ca Bi Ca Ca O Bi Ca Ca Bi Ca Ca O Bi Ca Ca Bi Ca Ca O Bi Ca Ca Bi Ca Ca O Bi Ca Ca Bi Ca Ca O Bi Ca", "substrate_atoms": 128, "positions_from_the_learned_potential_A": [[-4.86, -5.38, 6.84], [-4.85, -1.99, 6.51], [-3.23, -2.59, 7.31], [-3.24, -4.56, 7.44], [-3.23, -5.21, 9.34], [-3.23, -1.97, 9.27], [-4.85, -2.58, 10.19], [-4.85, -4.56, 10.22], [-4.85, -5.2, 12.07], [-4.85, -1.97, 12.07], [-3.23, -2.6, 13.01], [-3.23, -4.57, 13.01], [-3.23, -5.2, 14.87], [-3.23, -1.97, 14.87], [-4.85, -2.6, 15.81], [-4.85, -4.57, 15.81], [-4.85, -5.2, 17.67], [-4.85, -1.97, 17.67], [-3.23, -2.6, 18.6], [-3.23, -4.57, 18.6], [-3.23, -5.2, 20.47], [-3.23, -1.97, 20.47], [-4.85, -2.6, 21.4], [-4.85, -4.57, 21.4], [-4.85, -5.19, 23.25], [-4.85, -1.99, 23.32], [-6.51, -2.65, 24.13], [-6.46, -4.61, 24.23], [-3.3, -5.19, 26.11], [-3.05, -2.03, 26.06], [-4.85, -2.44, 26.36], [-4.85, -4.29, 27.01], [-8.09, -5.38, 6.84], [-1.62, -1.99, 6.51], [-6.47, -2.59, 7.31], [-6.47, -4.56, 7.44], [-6.47, -5.21, 9.34], [-6.47, -1.97, 9.27], [-1.62, -2.58, 10.19], [-1.62, -4.56, 10.22], [-1.62, -5.2, 12.07], [-1.62, -1.97, 12.07], [-6.46, -2.6, 13.01], [-6.46, -4.57, 13.01], [-6.46, -5.2, 14.87], [-6.46, -1.97, 14.87], [-1.62, -2.6, 15.81], [-1.62, -4.57, 15.81], [-1.62, -5.2, 17.67], [-1.62, -1.97, 17.67], [-6.46, -2.6, 18.6], [-6.46, -4.57, 18.6], [-6.46, -5.2, 20.47], [-6.46, -1.97, 20.47], [-1.62, -2.6, 21.4], [-1.62, -4.57, 21.4], [-8.08, -5.22, 23.26], [-1.61, -1.97, 23.25], [-3.19, -2.65, 24.13], [-3.23, -4.61, 24.23], [-6.4, -5.2, 26.11], [-6.64, -2.03, 26.06], [-1.62, -2.86, 27.16], [-1.62, -4.85, 27.03], [-1.62, -0.17, 6.84], [-4.85, -7.19, 6.51], [-3.23, -7.8, 7.31], [-3.24, -9.76, 7.44], [-6.47, -0.01, 9.34], [-3.23, -7.17, 9.27], [-4.85, -7.78, 10.19], [-4.85, -9.76, 10.22], [-4.85, -10.4, 12.07], [-4.85, -7.18, 12.07], [-3.23, -7.8, 13.01], [-3.23, -9.78, 13.01], [-3.23, -10.4, 14.87], [-3.23, -7.18, 14.87], [-4.85, -7.8, 15.81], [-4.85, -9.78, 15.81], [-4.85, -10.4, 17.67], [-4.85, -7.18, 17.67], [-3.23, -7.8, 18.6], [-3.23, -9.78, 18.6], [-3.23, -10.4, 20.47], [-3.23, -7.18, 20.47], [-4.85, -7.8, 21.4], [-4.85, -9.78, 21.4], [-1.62, -0.0, 23.22], [-4.85, -7.16, 23.27], [-6.43, -7.81, 24.17], [-6.43, -9.78, 24.16], [-0.14, -0.04, 26.02], [-3.26, -7.19, 26.11], [-4.85, -7.75, 27.16], [-4.85, -9.73, 27.08], [-4.86, -0.17, 6.84], [-8.08, -7.19, 6.51], [-6.47, -7.8, 7.31], [-6.47, -9.76, 7.44], [-3.23, -0.01, 9.34], [-6.47, -7.17, 9.27], [-8.08, -7.78, 10.19], [-8.08, -9.76, 10.22], [-8.08, -10.4, 12.07], [-8.08, -7.18, 12.07], [-6.46, -7.8, 13.01], [-6.46, -9.78, 13.01], [-6.46, -10.4, 14.87], [-6.46, -7.18, 14.87], [-8.08, -7.8, 15.81], [-8.08, -9.78, 15.81], [-8.08, -10.4, 17.67], [-8.08, -7.18, 17.67], [-6.46, -7.8, 18.6], [-6.46, -9.78, 18.6], [-6.46, -10.4, 20.47], [-6.46, -7.18, 20.47], [-8.08, -7.8, 21.4], [-8.08, -9.78, 21.4], [-8.08, -10.39, 23.27], [-8.08, -7.2, 23.31], [-3.26, -7.81, 24.17], [-3.27, -9.78, 24.16], [-3.09, -0.04, 26.02], [-6.44, -7.19, 26.11], [-8.08, -8.15, 26.47], [-8.08, -9.98, 26.58], [-4.85, -3.16, 51.09], [-1.62, -3.16, 50.95], [-6.47, -4.89, 48.57], [-6.47, -1.42, 48.57], [-4.85, -3.16, 48.64], [-1.62, -3.15, 46.26], [-4.85, -3.15, 45.88], [-1.62, -3.16, 43.02], [-4.85, -3.16, 42.64], [-6.47, -1.42, 40.33], [-6.47, -4.89, 40.33], [-1.62, -3.15, 40.33], [-4.85, -3.15, 38.01], [-1.62, -3.15, 37.63], [-4.85, -3.16, 34.77], [-1.62, -3.16, 34.4], [-6.47, -4.91, 32.17], [-6.44, -1.39, 32.13], [-4.85, -3.2, 32.3], [-1.62, -3.05, 29.86], [-4.85, -3.5, 29.14], [-8.08, -6.62, 51.09], [-4.85, -6.62, 50.95], [-3.24, -8.36, 48.57], [-3.24, -4.89, 48.57], [-8.08, -6.62, 48.64], [-4.85, -6.62, 46.26], [-8.08, -6.62, 45.88], [-4.85, -6.62, 43.02], [-8.08, -6.62, 42.64], [-3.23, -4.89, 40.33], [-3.24, -8.36, 40.33], [-4.85, -6.62, 40.33], [-8.08, -6.62, 38.01], [-4.85, -6.62, 37.63], [-8.08, -6.62, 34.77], [-4.85, -6.62, 34.4], [-3.21, -8.37, 32.09], [-3.23, -4.9, 32.17], [-8.08, -6.59, 32.38], [-4.85, -6.69, 29.74], [-8.08, -6.17, 28.85], [-4.85, -10.09, 51.09], [-8.08, -10.09, 50.95], [-3.24, -1.42, 48.57], [-6.47, -8.36, 48.57], [-4.85, -10.09, 48.64], [-8.08, -10.09, 46.26], [-4.85, -10.09, 45.88], [-8.08, -10.09, 43.02], [-4.85, -10.09, 42.64], [-6.47, -8.36, 40.33], [-3.24, -1.42, 40.33], [-8.08, -10.09, 40.33], [-4.85, -10.09, 38.01], [-8.08, -10.09, 37.63], [-4.85, -10.09, 34.77], [-8.08, -10.09, 34.4], [-3.26, -1.38, 32.12], [-6.49, -8.37, 32.09], [-4.85, -10.09, 32.32], [-8.08, -10.08, 29.8], [-4.85, -10.15, 29.25]], "relaxed_positions_A": [[-4.86, -5.38, 6.84], [-4.85, -1.99, 6.51], [-3.23, -2.59, 7.31], [-3.24, -4.56, 7.44], [-3.23, -5.21, 9.34], [-3.23, -1.97, 9.27], [-4.85, -2.58, 10.19], [-4.85, -4.56, 10.22], [-4.85, -5.2, 12.07], [-4.85, -1.97, 12.07], [-3.23, -2.6, 13.01], [-3.23, -4.57, 13.01], [-3.23, -5.2, 14.87], [-3.23, -1.97, 14.87], [-4.85, -2.6, 15.81], [-4.85, -4.57, 15.81], [-4.85, -5.2, 17.67], [-4.85, -1.97, 17.67], [-3.23, -2.6, 18.6], [-3.23, -4.57, 18.6], [-3.23, -5.2, 20.47], [-3.23, -1.97, 20.47], [-4.85, -2.6, 21.4], [-4.85, -4.57, 21.4], [-4.85, -5.18, 23.26], [-4.85, -1.98, 23.3], [-6.51, -2.63, 24.15], [-6.46, -4.59, 24.23], [-3.32, -5.16, 26.13], [-3.06, -2.01, 26.04], [-4.85, -2.4, 26.46], [-4.85, -4.26, 27.06], [-8.09, -5.38, 6.84], [-1.62, -1.99, 6.51], [-6.47, -2.59, 7.31], [-6.47, -4.56, 7.44], [-6.47, -5.21, 9.34], [-6.47, -1.97, 9.27], [-1.62, -2.58, 10.19], [-1.62, -4.56, 10.22], [-1.62, -5.2, 12.07], [-1.62, -1.97, 12.07], [-6.46, -2.6, 13.01], [-6.46, -4.57, 13.01], [-6.46, -5.2, 14.87], [-6.46, -1.97, 14.87], [-1.62, -2.6, 15.81], [-1.62, -4.57, 15.81], [-1.62, -5.2, 17.67], [-1.62, -1.97, 17.67], [-6.46, -2.6, 18.6], [-6.46, -4.57, 18.6], [-6.46, -5.2, 20.47], [-6.46, -1.97, 20.47], [-1.62, -2.6, 21.4], [-1.62, -4.57, 21.4], [-8.08, -5.22, 23.28], [-1.62, -1.97, 23.24], [-3.19, -2.63, 24.15], [-3.24, -4.59, 24.23], [-6.38, -5.16, 26.13], [-6.64, -2.01, 26.04], [-1.62, -2.84, 27.15], [-1.62, -4.83, 27.01], [-1.62, -0.17, 6.84], [-4.85, -7.19, 6.51], [-3.23, -7.8, 7.31], [-3.24, -9.76, 7.44], [-6.47, -0.01, 9.34], [-3.23, -7.17, 9.27], [-4.85, -7.78, 10.19], [-4.85, -9.76, 10.22], [-4.85, -10.4, 12.07], [-4.85, -7.18, 12.07], [-3.23, -7.8, 13.01], [-3.23, -9.78, 13.01], [-3.23, -10.4, 14.87], [-3.23, -7.18, 14.87], [-4.85, -7.8, 15.81], [-4.85, -9.78, 15.81], [-4.85, -10.4, 17.67], [-4.85, -7.18, 17.67], [-3.23, -7.8, 18.6], [-3.23, -9.78, 18.6], [-3.23, -10.4, 20.47], [-3.23, -7.18, 20.47], [-4.85, -7.8, 21.4], [-4.85, -9.78, 21.4], [-1.62, 0.0, 23.23], [-4.85, -7.15, 23.26], [-6.43, -7.79, 24.19], [-6.43, -9.76, 24.16], [-0.14, -0.02, 26.04], [-3.26, -7.17, 26.11], [-4.85, -7.75, 27.17], [-4.85, -9.72, 27.08], [-4.86, -0.17, 6.84], [-8.08, -7.19, 6.51], [-6.47, -7.8, 7.31], [-6.47, -9.76, 7.44], [-3.23, -0.01, 9.34], [-6.47, -7.17, 9.27], [-8.08, -7.78, 10.19], [-8.08, -9.76, 10.22], [-8.08, -10.4, 12.07], [-8.08, -7.18, 12.07], [-6.46, -7.8, 13.01], [-6.46, -9.78, 13.01], [-6.46, -10.4, 14.87], [-6.46, -7.18, 14.87], [-8.08, -7.8, 15.81], [-8.08, -9.78, 15.81], [-8.08, -10.4, 17.67], [-8.08, -7.18, 17.67], [-6.46, -7.8, 18.6], [-6.46, -9.78, 18.6], [-6.46, -10.4, 20.47], [-6.46, -7.18, 20.47], [-8.08, -7.8, 21.4], [-8.08, -9.78, 21.4], [-8.08, -10.38, 23.3], [-8.08, -7.19, 23.29], [-3.27, -7.79, 24.19], [-3.27, -9.76, 24.16], [-3.09, -0.02, 26.04], [-6.43, -7.17, 26.11], [-8.08, -8.12, 26.5], [-8.08, -9.96, 26.58], [-4.85, -3.19, 51.03], [-1.62, -3.18, 50.89], [-6.47, -4.92, 48.51], [-6.47, -1.45, 48.51], [-4.85, -3.18, 48.58], [-1.62, -3.18, 46.2], [-4.85, -3.18, 45.82], [-1.62, -3.18, 42.96], [-4.85, -3.18, 42.58], [-6.46, -1.45, 40.27], [-6.47, -4.92, 40.27], [-1.62, -3.18, 40.27], [-4.85, -3.18, 37.95], [-1.62, -3.18, 37.57], [-4.85, -3.18, 34.71], [-1.62, -3.18, 34.34], [-6.47, -4.94, 32.11], [-6.44, -1.41, 32.08], [-4.85, -3.24, 32.11], [-1.62, -3.04, 29.85], [-4.85, -3.47, 29.29], [-8.08, -6.65, 51.03], [-4.85, -6.65, 50.89], [-3.23, -8.39, 48.51], [-3.23, -4.92, 48.51], [-8.08, -6.65, 48.58], [-4.85, -6.65, 46.2], [-8.08, -6.65, 45.82], [-4.85, -6.65, 42.96], [-8.08, -6.65, 42.58], [-3.23, -4.92, 40.27], [-3.23, -8.38, 40.27], [-4.85, -6.65, 40.27], [-8.08, -6.65, 37.95], [-4.85, -6.65, 37.57], [-8.08, -6.65, 34.71], [-4.85, -6.65, 34.34], [-3.21, -8.39, 32.04], [-3.22, -4.94, 32.11], [-8.08, -6.63, 32.3], [-4.85, -6.71, 29.71], [-8.08, -6.1, 28.84], [-4.85, -10.12, 51.03], [-8.08, -10.12, 50.89], [-3.23, -1.45, 48.51], [-6.47, -8.39, 48.51], [-4.85, -10.12, 48.58], [-8.08, -10.12, 46.2], [-4.85, -10.12, 45.82], [-8.08, -10.12, 42.96], [-4.85, -10.12, 42.58], [-6.46, -8.39, 40.27], [-3.23, -1.45, 40.27], [-8.08, -10.12, 40.27], [-4.85, -10.12, 37.95], [-8.08, -10.12, 37.57], [-4.85, -10.12, 34.71], [-8.08, -10.12, 34.34], [-3.25, -1.41, 32.07], [-6.49, -8.39, 32.04], [-4.85, -10.11, 32.21], [-8.08, -10.15, 29.71], [-4.85, -10.16, 29.26]], "largest_force_eV_per_A": 0.015}, "notes_on_the_results": {"warnings": ["The slab of Ca₄Bi₂O carries a field, by which its levels are put 0.16 eV higher at the interface than in its middle. The values are less sure for that.", "In r²SCAN's narrower gaps the two crystals' bands overlap, so charge that passes between them may make the offsets too small."]}, "run_times": ["structure search with the learned potential PET-MAD and D3 (191 atoms): 275 s on 16 vCPUs (Intel Xeon).", "r²SCAN+rVV10 potentials and edges of a bulk crystal in our DFT code, 2 runs (4 to 7 atoms): 4 to 9 s each on 16 vCPUs (AMD EPYC, Intel Xeon).", "HSE06 band edges of a bulk crystal in our DFT code, 2 runs (4 to 7 atoms): 7 to 13 s each on 16 vCPUs (AMD EPYC, Intel Xeon).", "r²SCAN+rVV10 relaxation of a slab in our DFT code, 3 runs (63 to 191 atoms): 72 to 1,194 s each on 16 vCPUs (AMD EPYC, Intel Xeon).", "r²SCAN+rVV10 single point of a slab in our DFT code, 3 runs (63 to 191 atoms): 41 to 352 s each on 16 vCPUs (AMD EPYC)."]}